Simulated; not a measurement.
{"formula": "La5Y3O12", "space_group": "I2_12_12_1", "property": "elastic stiffness", "method": {"name": "r²SCAN, from the stresses under strains of about 1% with the atoms relaxed, at 0 K", "program": "dft", "known_error": "In our tests of r²SCAN on semiconductors and insulators without moments, the bulk modulus was typically 6% from the measured one (167 crystals), and the shear modulus 4%, mostly too high (57)."}, "notes": ["The constants are the independent ones, in Voigt's notation, with x along a and y in the plane of a and b.", "The first three moduli are a polycrystal's, as Hill's means of Reuss's and Voigt's bounds, and they give the sound speeds and the Debye temperature. The hydrostatic bulk modulus is a single crystal's, in the limit of zero pressure. The minimum conductivity is Cahill's estimate of what vibrations alone would carry in the same solid fully disordered, at high temperature, and isn't the crystal's.", "An elastically stable crystal can still have unstable vibrations.", "The remaining notes are on the crystal's structure and ground state.", "The gap in r²SCAN is typically 20 to 30% too narrow, by our tests."], "structure": {"cell": {"a": 11.066, "b": 11.075, "c": 11.144}, "sites": [["La", "4a", 0.2182, 0, 0.25], ["La", "4a", 0.7222, 0, 0.25], ["La", "4b", 0.25, 0.7813, 0], ["La", "4c", 0, 0.25, 0.2144], ["La", "4c", 0, 0.25, 0.7217], ["Y", "4b", 0.25, 0.2848, 0], ["Y", "8d", 0.0003, 0.0039, 0.9976], ["O", "8d", 0.0932, 0.1317, 0.3735], ["O", "8d", 0.1038, 0.3591, 0.8761], ["O", "8d", 0.126, 0.0945, 0.6355], ["O", "8d", 0.1281, 0.4026, 0.1291], ["O", "8d", 0.1346, 0.3746, 0.5964], ["O", "8d", 0.14, 0.1333, 0.0901]], "relaxed_in": "r²SCAN", "starting_structure": "a guess, made by putting other elements into another crystal's structure, and relaxing or resizing it with learned potentials"}, "values": {"bulk_modulus_GPa": 126, "shear_modulus_GPa": 48.1, "young_modulus_GPa": 128, "poisson_ratio": 0.33, "elastically_stable": true, "elastic_constants_GPa": {"C11": 180, "C12": 98.0, "C13": 100, "C22": 177, "C23": 98.7, "C33": 184, "C44": 53.2, "C55": 53.6, "C66": 54.5}, "density_g_per_cm3": 5.61, "hydrostatic_bulk_modulus_GPa": 126, "bulk_modulus_bounds_GPa": [126, 126], "shear_modulus_bounds_GPa": [47.6, 48.5], "universal_anisotropy_index": 0.1, "bulk_over_shear_modulus": 2.62, "young_moduli_along_x_y_z_GPa": [109, 108, 113], "linear_compressibilities_along_x_y_z_per_TPa": [2.65, 2.79, 2.49], "longitudinal_sound_speed_km_per_s": 5.82, "transverse_sound_speed_km_per_s": 2.93, "mean_sound_speed_km_per_s": 3.28, "debye_temperature_K": 380, "minimum_lattice_thermal_conductivity_W_per_m_K": 0.98}, "ground_state": {"method": "r²SCAN", "program": "dft", "energy_above_hull_meV_per_atom": 28, "magnetic_order": "none"}, "run_times": {"this_property": ["r²SCAN relaxation in a fixed cell for the elastic constants, 7 runs (40 atoms, 3×3×3 k-mesh): from 26 s (3 steps) to 69 s (4 steps) on 16 vCPUs (AMD EPYC), summing to 6.0 min."]}}